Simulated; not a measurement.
{"series": "Pairs of Bi on a site of Si with a defect between the sites in silicon, at the charge +1", "what_changes": "the partner", "about": "These values are gathered from the members' own records, and the series may have further members that aren't given here. A pair of members is compared in the methods that have both. The methods disagree on it if two put it in opposite orders, each by more than any stated margin, and it's otherwise too close to tell if one is within that margin. Signs are counted likewise. A percentage is null where the mean size is within the margin. Agreement between methods doesn't show that they're right.", "quantities": [{"quantity": "the relaxation volume with the Fermi level tied to the conduction band's edge, in Å³", "methods_and_checks": ["Plane-wave PAW DFT, from supercells' stresses, with each method on its own lattice. Against measurements, and as a share of their mean size, HSE06 missed the volumes of 12 dopants in Si, Ge, GaAs and diamond by 20% on average, the pressure shifts of 16 levels in Si, Ge, GaAs and InP by 19%, and the traceless dipoles of 6 defects in Si and diamond by 26%, with every clear sign right. Most of those levels' shifts are largely the band's own. No other host was checked, and so no oxide or nitride."], "members": [{"member": "an interstitial C", "HSE06": 21.4, "DD-r²SCAN": 21.8, "r²SCAN": 22.0}, {"member": "an interstitial N", "HSE06": 19.1, "DD-r²SCAN": 19.6, "r²SCAN": 19.9}, {"member": "an interstitial Si", "HSE06": 22.9, "DD-r²SCAN": 23.1, "r²SCAN": 23.0}], "agreement": {"margin": 0.7, "all methods": {"on_each_member's_sign": {"agree": 3, "disagree": 0}, "on_each_pair's_order": {"agree": 3, "disagree": 0}}, "DD-r²SCAN against HSE06": {"on_each_member's_sign": {"agree": 3, "disagree": 0}, "on_each_pair's_order": {"agree": 3, "disagree": 0}, "mean_difference": 0.367, "mean_absolute_difference_as_percent_of_the_mean_size": 1.7, "mean_absolute_difference_in_changes_between_members_as_percent_of_their_mean_size": 7.9}, "r²SCAN against HSE06": {"on_each_member's_sign": {"agree": 3, "disagree": 0}, "on_each_pair's_order": {"agree": 3, "disagree": 0}, "mean_difference": 0.5, "mean_absolute_difference_as_percent_of_the_mean_size": 2.4, "mean_absolute_difference_in_changes_between_members_as_percent_of_their_mean_size": 18.4}}}]}